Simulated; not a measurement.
{"series": "Diffusion of S along grain boundaries of Au (fcc)", "what_changes": "the boundary", "about": "These values are gathered from the members' own records, and the series may have further members that aren't given here. A pair of members is compared in the methods that have both. The methods disagree on it if two put it in opposite orders, each by more than any stated margin, and it's otherwise too close to tell if one is within that margin. Signs are counted likewise. A percentage is null where the mean size is within the margin. Agreement between methods doesn't show that they're right.", "quantities": [{"quantity": "activation energy in the easiest direction, in eV", "methods_and_checks": ["r²SCAN forms and saddles in the DFT code, from a learned potential's search, with the other methods as single points on those structures, scaled to their own lattices. They're at 0 K, with one defect in a small periodic cell. Each activation energy counts from the lowest state in its own cell, so a boundary that binds the mover can have a higher one than the crystal and still carry more. H, B, C, N and O were made to travel only as interstitials. This sort missed its lab check, of activation energies in metals. Differences between guests in one metal were off by 0.41 eV, or 148% of their measured size. Differences between metals' self-diffusion were off by 0.50 eV, or 54% of their measured size. Most guests' measurements are of the triple product, which includes segregation, and were compared with the route's top over the guest in the perfect crystal. The median of three of our higher-energy boundaries stood for a polycrystal. Each was taken in its easiest direction, though a real polycrystal needs the harder ones too."], "members": [{"member": "Σ11 (113)[1-10] symmetric tilt boundary", "r²SCAN": 0.6, "PBEsol": 0.84, "RPBE": 0.49}, {"member": "Σ5 (210)[001] symmetric tilt boundary", "r²SCAN": 0.5, "PBEsol": 0.6, "RPBE": 0.38}, {"member": "Σ5 (310)[001] symmetric tilt boundary", "note": "For S in place of Au, with one Au vacancy, at the boundary: in this narrow cell it can travel through its periodic image, by a closed row of displaced atoms or by leaving a part of itself behind, which is no lone defect's route. Such forms, and the hops whose proposed paths do so, were set aside. For S in place of Au, with one Au vacancy, at the boundary: at its highest point along [001] the two sides have sheared by 0.4 Å, which one defect couldn't do to a wide boundary, so that barrier may depend on the cell's width.", "r²SCAN": 0.62, "PBEsol": 0.77, "RPBE": 0.35}], "agreement": {"margin": 0.05, "all methods": {"on_each_member's_sign": {"agree": 3, "disagree": 0}, "on_each_pair's_order": {"agree": 1, "disagree": 0, "too_close_to_tell": 2}}, "PBEsol against r²SCAN": {"on_each_member's_sign": {"agree": 3, "disagree": 0}, "on_each_pair's_order": {"agree": 2, "disagree": 0, "too_close_to_tell": 1}, "mean_difference": 0.163, "mean_absolute_difference_as_percent_of_the_mean_size": 28.5, "mean_absolute_difference_in_changes_between_members_as_percent_of_their_mean_size": 116.7}, "RPBE against r²SCAN": {"on_each_member's_sign": {"agree": 3, "disagree": 0}, "on_each_pair's_order": {"agree": 1, "disagree": 0, "too_close_to_tell": 2}, "mean_difference": -0.167, "mean_absolute_difference_as_percent_of_the_mean_size": 29.1, "mean_absolute_difference_in_changes_between_members_as_percent_of_their_mean_size": 133.3}}}, {"quantity": "segregation energy of the lowest state, in eV (negative where it's bound)", "methods_and_checks": ["r²SCAN forms and saddles in the DFT code, from a learned potential's search, with the other methods as single points on those structures, scaled to their own lattices. They're at 0 K, with one defect in a small periodic cell. Each activation energy counts from the lowest state in its own cell, so a boundary that binds the mover can have a higher one than the crystal and still carry more. H, B, C, N and O were made to travel only as interstitials. This sort missed its lab check, of activation energies in metals. Differences between guests in one metal were off by 0.41 eV, or 148% of their measured size. Differences between metals' self-diffusion were off by 0.50 eV, or 54% of their measured size. Most guests' measurements are of the triple product, which includes segregation, and were compared with the route's top over the guest in the perfect crystal. The median of three of our higher-energy boundaries stood for a polycrystal. Each was taken in its easiest direction, though a real polycrystal needs the harder ones too."], "members": [{"member": "Σ11 (113)[1-10] symmetric tilt boundary", "r²SCAN": -0.3, "PBEsol": -0.33, "RPBE": -0.31}, {"member": "Σ5 (210)[001] symmetric tilt boundary", "r²SCAN": -0.66, "PBEsol": -0.76, "RPBE": -0.59}, {"member": "Σ5 (310)[001] symmetric tilt boundary", "note": "For S in place of Au, with one Au vacancy, at the boundary: in this narrow cell it can travel through its periodic image, by a closed row of displaced atoms or by leaving a part of itself behind, which is no lone defect's route. Such forms, and the hops whose proposed paths do so, were set aside. For S in place of Au, with one Au vacancy, at the boundary: at its highest point along [001] the two sides have sheared by 0.4 Å, which one defect couldn't do to a wide boundary, so that barrier may depend on the cell's width.", "r²SCAN": -0.8, "PBEsol": -0.96, "RPBE": -0.72}], "agreement": {"margin": 0.05, "all methods": {"on_each_member's_sign": {"agree": 3, "disagree": 0}, "on_each_pair's_order": {"agree": 3, "disagree": 0}}, "PBEsol against r²SCAN": {"on_each_member's_sign": {"agree": 3, "disagree": 0}, "on_each_pair's_order": {"agree": 3, "disagree": 0}, "mean_difference": -0.0967, "mean_absolute_difference_as_percent_of_the_mean_size": 16.5, "mean_absolute_difference_in_changes_between_members_as_percent_of_their_mean_size": 26.0}, "RPBE against r²SCAN": {"on_each_member's_sign": {"agree": 3, "disagree": 0}, "on_each_pair's_order": {"agree": 3, "disagree": 0}, "mean_difference": 0.0467, "mean_absolute_difference_as_percent_of_the_mean_size": 9.1, "mean_absolute_difference_in_changes_between_members_as_percent_of_their_mean_size": 18.0}}}, {"quantity": "activation energy in the easiest direction less the perfect crystal's, in eV", "methods_and_checks": ["r²SCAN forms and saddles in the DFT code, from a learned potential's search, with the other methods as single points on those structures, scaled to their own lattices. They're at 0 K, with one defect in a small periodic cell. Each activation energy counts from the lowest state in its own cell, so a boundary that binds the mover can have a higher one than the crystal and still carry more. H, B, C, N and O were made to travel only as interstitials. This sort missed its lab check, of activation energies in metals. Differences between guests in one metal were off by 0.41 eV, or 148% of their measured size. Differences between metals' self-diffusion were off by 0.50 eV, or 54% of their measured size. Most guests' measurements are of the triple product, which includes segregation, and were compared with the route's top over the guest in the perfect crystal. The median of three of our higher-energy boundaries stood for a polycrystal. Each was taken in its easiest direction, though a real polycrystal needs the harder ones too."], "members": [{"member": "Σ11 (113)[1-10] symmetric tilt boundary", "r²SCAN": 0.02, "PBEsol": -0.07, "RPBE": 0.05}, {"member": "Σ5 (210)[001] symmetric tilt boundary", "r²SCAN": -0.07, "PBEsol": -0.3, "RPBE": -0.06}, {"member": "Σ5 (310)[001] symmetric tilt boundary", "note": "For S in place of Au, with one Au vacancy, at the boundary: in this narrow cell it can travel through its periodic image, by a closed row of displaced atoms or by leaving a part of itself behind, which is no lone defect's route. Such forms, and the hops whose proposed paths do so, were set aside. For S in place of Au, with one Au vacancy, at the boundary: at its highest point along [001] the two sides have sheared by 0.4 Å, which one defect couldn't do to a wide boundary, so that barrier may depend on the cell's width.", "r²SCAN": 0.04, "PBEsol": -0.13, "RPBE": -0.08}], "agreement": {"margin": 0.05, "all methods": {"on_each_member's_sign": {"agree": 1, "disagree": 0, "too_close_to_tell": 2}, "on_each_pair's_order": {"agree": 1, "disagree": 0, "too_close_to_tell": 2}}, "PBEsol against r²SCAN": {"on_each_member's_sign": {"agree": 1, "disagree": 0, "too_close_to_tell": 2}, "on_each_pair's_order": {"agree": 2, "disagree": 0, "too_close_to_tell": 1}, "mean_difference": -0.163, "mean_absolute_difference_as_percent_of_the_mean_size": null, "mean_absolute_difference_in_changes_between_members_as_percent_of_their_mean_size": 127.3}, "RPBE against r²SCAN": {"on_each_member's_sign": {"agree": 1, "disagree": 0, "too_close_to_tell": 2}, "on_each_pair's_order": {"agree": 1, "disagree": 0, "too_close_to_tell": 2}, "mean_difference": -0.0267, "mean_absolute_difference_as_percent_of_the_mean_size": null, "mean_absolute_difference_in_changes_between_members_as_percent_of_their_mean_size": 136.4}}}, {"quantity": "activation energy of that mover's dilute flux in the easiest direction less the perfect crystal's, in eV (with the segregation energy counted)", "methods_and_checks": ["r²SCAN forms and saddles in the DFT code, from a learned potential's search, with the other methods as single points on those structures, scaled to their own lattices. They're at 0 K, with one defect in a small periodic cell. Each activation energy counts from the lowest state in its own cell, so a boundary that binds the mover can have a higher one than the crystal and still carry more. H, B, C, N and O were made to travel only as interstitials. This sort missed its lab check, of activation energies in metals. Differences between guests in one metal were off by 0.41 eV, or 148% of their measured size. Differences between metals' self-diffusion were off by 0.50 eV, or 54% of their measured size. Most guests' measurements are of the triple product, which includes segregation, and were compared with the route's top over the guest in the perfect crystal. The median of three of our higher-energy boundaries stood for a polycrystal. Each was taken in its easiest direction, though a real polycrystal needs the harder ones too."], "members": [{"member": "Σ11 (113)[1-10] symmetric tilt boundary", "r²SCAN": -0.28, "PBEsol": -0.4, "RPBE": -0.26}, {"member": "Σ5 (210)[001] symmetric tilt boundary", "r²SCAN": -0.73, "PBEsol": -1.06, "RPBE": -0.65}, {"member": "Σ5 (310)[001] symmetric tilt boundary", "note": "For S in place of Au, with one Au vacancy, at the boundary: in this narrow cell it can travel through its periodic image, by a closed row of displaced atoms or by leaving a part of itself behind, which is no lone defect's route. Such forms, and the hops whose proposed paths do so, were set aside. For S in place of Au, with one Au vacancy, at the boundary: at its highest point along [001] the two sides have sheared by 0.4 Å, which one defect couldn't do to a wide boundary, so that barrier may depend on the cell's width.", "r²SCAN": -0.76, "PBEsol": -1.09, "RPBE": -0.8}], "agreement": {"margin": 0.05, "all methods": {"on_each_member's_sign": {"agree": 3, "disagree": 0}, "on_each_pair's_order": {"agree": 2, "disagree": 0, "too_close_to_tell": 1}}, "PBEsol against r²SCAN": {"on_each_member's_sign": {"agree": 3, "disagree": 0}, "on_each_pair's_order": {"agree": 2, "disagree": 0, "too_close_to_tell": 1}, "mean_difference": -0.26, "mean_absolute_difference_as_percent_of_the_mean_size": 44.1, "mean_absolute_difference_in_changes_between_members_as_percent_of_their_mean_size": 43.8}, "RPBE against r²SCAN": {"on_each_member's_sign": {"agree": 3, "disagree": 0}, "on_each_pair's_order": {"agree": 2, "disagree": 0, "too_close_to_tell": 1}, "mean_difference": 0.02, "mean_absolute_difference_as_percent_of_the_mean_size": 7.9, "mean_absolute_difference_in_changes_between_members_as_percent_of_their_mean_size": 25.0}}}]}